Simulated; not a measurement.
{"formula": "Sr5Si2P6", "space_group": "Pbam", "property": "phonon spectrum", "method": {"name": "harmonic phonons by finite displacements in r²SCAN+rVV10", "program": "The DFT code for the forces and phonopy 4.13 for the interpolation, with our own scripts for the force constants and sums", "known_error": "In our tests of r²SCAN on insulators without moments, the highest optical frequency at Γ, without any longitudinal shift, was typically 1.3% from the measured one (91 crystals) and the entropy at 298 K 1.2% (62), with nine in ten within about 6 and 4%, but one soft polar mode was 30% too low."}, "notes": ["The force constants are from frozen waves at 8 distinct wavevectors, on a superlattice that is at least 7 Å across.", "The LO–TO splitting is from Born charges and ε∞ found by perturbation theory with r²SCAN.", "The optical frequencies at Γ are without the shift of the longitudinal modes.", "On a superlattice under 10 Å across the displacements may be off by 5% or more, since it has few of the long waves on which they rest.", "The sums over the modes are given whether or not the crystal survives to each temperature, and leave out anharmonicity and thermal expansion.", "An instability between the calculated wavevectors could be missed, as could a weak one to a uniform strain.", "The Debye temperature is that of a Debye spectrum with the same mean frequency, and can lie far from the usual one, which rests on the sound waves.", "The dispersion's lines are in the reciprocal axes of the conventional cell, and run from Γ up to the wave that doubles the primitive cell. A point with * is interpolated, which is least sure for the lowest branches, and can make a real mode imaginary. At ζ = 0 the longitudinal modes have their shift for that direction. On a superlattice under 10 Å across, a low mode with * can be off by half or more, as one was in our test of HfVGe.", "Wavevectors q are in the reciprocal axes of the conventional cell."], "caution": "The crystal's structure or ground state is in some doubt; see the notes after the results.", "values": {"has_imaginary_modes": false, "highest_frequency_cm-1": 463, "optical_frequencies_at_gamma_cm-1": [50, 50, 61, 68, 71, 74, 79, 80, 82, 83, 85, 85, 86, 95, 95, 100, 101, 110, 110, 113, 117, 122, 126, 126, 128, 131, 139, 145, 147, 148, 148, 150, 152, 153, 166, 174, 176, 178, 185, 207, 208, 210, 211, 220, 221, 223, 225, 227, 230, 232, 236, 259, 260, 265, 267, 267, 268, 269, 270, 285, 289, 293, 296, 319, 320, 322, 323, 410, 417, 425, 434, 440, 449, 452, 459], "highest_longitudinal_frequency_at_gamma_cm-1": 463, "frequencies_at_zone_boundary_cm-1": {"q = (0, 1/2, 0)": [33, 33, 42, 42, 56, 56, 60, 60, 68, 68, 78, 78, 83, 83, 92, 92, 94, 94, 99, 99, 107, 107, 124, 124, 126, 126, 127, 127, 132, 132, 145, 145, 149, 149, 152, 152, 157, 157, 177, 177, 194, 194, 208, 208, 210, 210, 220, 220, 224, 224, 229, 229, 236, 236, 262, 262, 268, 268, 268, 268, 269, 269, 288, 288, 296, 296, 321, 321, 321, 321, 417, 417, 438, 438, 442, 442, 457, 457], "q = (1/2, 0, 0)": [34, 34, 47, 47, 57, 57, 68, 68, 71, 71, 75, 75, 83, 83, 89, 89, 91, 91, 95, 95, 113, 113, 120, 120, 124, 124, 127, 127, 132, 132, 141, 141, 151, 151, 155, 155, 162, 162, 178, 178, 189, 189, 208, 208, 211, 211, 220, 220, 224, 224, 228, 228, 234, 234, 264, 264, 268, 268, 269, 269, 270, 270, 290, 290, 292, 292, 319, 319, 323, 323, 412, 412, 434, 434, 452, 452, 461, 461], "q = (1/2, 1/2, 0)": [42, 42, 48, 48, 50, 50, 53, 53, 76, 76, 87, 87, 89, 89, 91, 91, 93, 93, 100, 100, 105, 105, 108, 108, 125, 125, 126, 126, 131, 131, 140, 140, 153, 153, 154, 154, 161, 161, 184, 184, 186, 186, 208, 208, 210, 210, 220, 220, 224, 224, 228, 228, 233, 233, 267, 267, 269, 269, 269, 269, 270, 270, 288, 288, 292, 292, 321, 321, 322, 322, 416, 416, 434, 434, 453, 453, 456, 456], "q = (1/2, 0, 1/2)": [73, 73, 82, 82, 92, 92, 94, 94, 103, 103, 108, 108, 108, 108, 113, 113, 114, 114, 117, 117, 124, 124, 133, 133, 133, 133, 140, 140, 141, 141, 174, 174, 178, 178, 187, 187, 192, 192, 222, 222, 225, 225, 229, 229, 232, 232, 243, 243, 244, 244, 249, 249, 255, 255, 256, 256, 262, 262, 268, 268, 275, 275, 283, 283, 286, 286, 322, 322, 323, 323, 365, 365, 366, 366, 419, 419, 429, 429], "q = (0, 0, 1/2)": [74, 76, 78, 82, 90, 91, 95, 96, 98, 105, 106, 107, 108, 110, 112, 113, 114, 119, 120, 120, 120, 120, 126, 132, 133, 135, 135, 144, 148, 151, 172, 175, 176, 178, 183, 187, 189, 195, 221, 223, 223, 223, 227, 228, 234, 237, 240, 241, 246, 246, 248, 251, 253, 255, 256, 258, 259, 263, 267, 272, 272, 274, 281, 284, 286, 288, 321, 322, 323, 323, 362, 363, 367, 369, 414, 419, 429, 434], "q = (0, 1/2, 1/2)": [74, 74, 83, 83, 89, 89, 94, 94, 98, 98, 109, 109, 112, 112, 115, 115, 116, 116, 117, 117, 121, 121, 128, 128, 133, 133, 140, 140, 147, 147, 174, 174, 178, 178, 187, 187, 192, 192, 222, 222, 225, 225, 225, 225, 235, 235, 240, 240, 246, 246, 250, 250, 254, 254, 258, 258, 261, 261, 270, 270, 273, 273, 282, 282, 288, 288, 322, 322, 323, 323, 363, 363, 368, 368, 417, 417, 431, 431], "q = (1/2, 1/2, 1/2)": [78, 78, 78, 78, 88, 88, 94, 94, 108, 108, 110, 110, 110, 110, 113, 113, 114, 114, 116, 116, 121, 121, 132, 132, 133, 133, 139, 139, 141, 141, 173, 173, 180, 180, 189, 189, 191, 191, 223, 223, 225, 225, 229, 229, 231, 231, 244, 244, 244, 244, 249, 249, 255, 255, 257, 257, 261, 261, 269, 269, 274, 274, 283, 283, 286, 286, 322, 322, 323, 323, 365, 365, 366, 366, 419, 419, 429, 429]}, "dispersion_cm-1": {"(ζ, 0, 0)": {"ζ = 0": [0, 0, 0, 50, 50, 61, 68, 71, 74, 79, 80, 82, 83, 85, 85, 86, 95, 95, 100, 101, 110, 111, 113, 117, 122, 126, 126, 128, 131, 139, 145, 147, 149, 150, 152, 153, 156, 174, 176, 176, 178, 197, 207, 209, 210, 211, 220, 221, 223, 225, 229, 230, 232, 236, 259, 265, 267, 267, 268, 269, 270, 270, 289, 289, 293, 296, 319, 320, 323, 324, 410, 417, 425, 440, 449, 452, 459, 463], "ζ = 1/4*": [18, 24, 37, 45, 53, 60, 66, 68, 73, 74, 76, 77, 86, 86, 88, 90, 93, 94, 95, 101, 109, 112, 115, 121, 122, 125, 126, 127, 127, 138, 140, 145, 151, 152, 152, 155, 157, 170, 177, 178, 180, 195, 207, 208, 210, 211, 220, 221, 224, 225, 228, 229, 233, 236, 261, 266, 267, 267, 268, 269, 270, 270, 289, 289, 292, 295, 319, 320, 323, 324, 411, 415, 428, 438, 450, 452, 459, 462], "ζ = 1/2": [34, 34, 47, 47, 57, 57, 68, 68, 71, 71, 75, 75, 83, 83, 89, 89, 91, 91, 95, 95, 113, 113, 120, 120, 124, 124, 127, 127, 132, 132, 141, 141, 151, 151, 155, 155, 162, 162, 178, 178, 189, 189, 208, 208, 211, 211, 220, 220, 224, 224, 228, 228, 234, 234, 264, 264, 268, 268, 269, 269, 270, 270, 290, 290, 292, 292, 319, 319, 323, 323, 412, 412, 434, 434, 452, 452, 461, 461]}, "(0, ζ, 0)": {"ζ = 0": [0, 0, 0, 50, 50, 61, 68, 72, 74, 79, 80, 82, 83, 85, 85, 86, 95, 95, 99, 101, 110, 110, 113, 117, 122, 126, 126, 128, 131, 139, 146, 147, 148, 150, 152, 152, 157, 166, 174, 176, 185, 198, 207, 209, 210, 211, 220, 221, 223, 225, 227, 232, 236, 237, 260, 265, 265, 267, 267, 268, 269, 270, 285, 293, 294, 296, 319, 320, 323, 323, 410, 425, 434, 438, 440, 449, 453, 459], "ζ = 1/4*": [17, 22, 31, 45, 52, 60, 60, 68, 74, 75, 80, 82, 84, 85, 88, 90, 92, 95, 95, 103, 106, 110, 118, 123, 124, 125, 126, 127, 131, 137, 144, 147, 148, 151, 151, 152, 157, 161, 175, 177, 189, 197, 207, 208, 210, 211, 220, 221, 223, 225, 227, 231, 236, 237, 261, 264, 267, 267, 268, 269, 269, 270, 286, 291, 296, 296, 320, 320, 322, 323, 412, 422, 436, 438, 440, 446, 455, 458], "ζ = 1/2": [33, 33, 42, 42, 56, 56, 60, 60, 68, 68, 78, 78, 83, 83, 92, 92, 94, 94, 99, 99, 107, 107, 124, 124, 126, 126, 127, 127, 132, 132, 145, 145, 149, 149, 152, 152, 157, 157, 177, 177, 194, 194, 208, 208, 210, 210, 220, 220, 224, 224, 229, 229, 236, 236, 262, 262, 268, 268, 268, 268, 269, 269, 288, 288, 296, 296, 321, 321, 321, 321, 417, 417, 438, 438, 442, 442, 457, 457]}, "(0, 0, ζ)": {"ζ = 0": [0, 0, 0, 50, 50, 61, 68, 71, 74, 79, 80, 82, 83, 85, 85, 86, 95, 95, 99, 101, 110, 110, 113, 117, 122, 126, 126, 131, 139, 140, 145, 147, 149, 149, 150, 152, 153, 166, 174, 176, 178, 185, 207, 209, 211, 211, 220, 221, 223, 225, 227, 230, 232, 236, 259, 260, 265, 267, 267, 268, 269, 285, 289, 293, 296, 319, 320, 323, 323, 334, 410, 417, 425, 434, 440, 449, 452, 459], "ζ = 1/4*": [57, 60, 72, 78, 81, 81, 86, 89, 91, 91, 97, 99, 100, 102, 102, 105, 107, 109, 113, 113, 116, 117, 119, 123, 129, 132, 137, 142, 142, 144, 151, 151, 153, 155, 175, 177, 178, 181, 183, 184, 185, 194, 223, 224, 227, 228, 236, 238, 241, 242, 243, 244, 249, 249, 253, 255, 255, 257, 279, 279, 279, 284, 294, 295, 296, 299, 309, 310, 313, 329, 390, 396, 398, 400, 425, 427, 436, 441], "ζ = 1/2": [74, 76, 78, 82, 90, 91, 95, 96, 98, 105, 106, 107, 108, 110, 112, 113, 114, 119, 120, 120, 120, 120, 126, 132, 133, 135, 135, 144, 148, 151, 172, 175, 176, 178, 183, 187, 189, 195, 221, 223, 223, 223, 227, 228, 234, 237, 240, 241, 246, 246, 248, 251, 253, 255, 256, 258, 259, 263, 267, 272, 272, 274, 281, 284, 286, 288, 321, 322, 323, 323, 362, 363, 367, 369, 414, 419, 429, 434]}}, "density_of_states": {"bin_width_cm-1": 25, "percent_of_modes": [0, 1, 5, 11, 13, 10, 5, 7, 5, 10, 8, 8, 5, 0, 1, 2, 3, 4, 1]}, "mean_frequency_cm-1": 204, "mean_frequency_by_element_cm-1": {"Sr": 118, "Si": 299, "P": 244}, "debye_temperature_of_the_mean_frequency_K": 391, "widest_gap_cm-1": 28, "branch_groups": [{"branches": 70, "range_cm-1": [0, 334], "kinetic_energy_percent": {"P": 47, "Sr": 43, "Si": 11}}, {"branches": 8, "range_cm-1": [362, 463], "kinetic_energy_percent": {"Si": 58, "P": 41}}], "zero_point_energy_meV_per_atom": 37.9, "vibrational_free_energy_meV_per_atom": {"50 K": 37, "100 K": 34, "200 K": 18, "298 K": -8, "600 K": -131, "1000 K": -352}, "vibrational_entropy_J_per_K_mol_atoms": {"50 K": 2.7, "100 K": 9.4, "200 K": 21.4, "298 K": 30.1, "600 K": 46.6, "1000 K": 59.2}, "isochoric_heat_capacity_J_per_K_mol_atoms": {"50 K": 5.9, "100 K": 13.6, "200 K": 20.5, "298 K": 22.7, "600 K": 24.3, "1000 K": 24.7}, "isochoric_specific_heat_at_298_K_J_per_g_K": 0.433, "mean_on_site_force_constant_N_per_m": {"Sr": 83, "Si": 169, "P": 120}, "rms_displacement_along_one_axis_at_298_K_Å": {"Sr": 0.097, "Si": 0.085, "P": 0.089}, "rms_displacement_along_one_axis_at_0_K_Å": {"Sr": 0.043, "Si": 0.05, "P": 0.051}, "rms_displacement_by_axis_at_298_K_Å": {"Sr": {"a": 0.096, "b": 0.096, "c": 0.097}, "Si": {"a": 0.083, "b": 0.084, "c": 0.087}, "P": {"a": 0.086, "b": 0.088, "c": 0.092}}}, "structure": {"cell": {"a": 11.959, "b": 13.621, "c": 3.942}, "sites": [["Sr", "2a", 0, 0, 0], ["Sr", "4g", 0.1192, 0.2356, 0], ["Sr", "4g", 0.123, 0.5721, 0], ["Si", "4h", 0.2227, 0.9022, 0.5], ["P", "4g", 0.1471, 0.8199, 0], ["P", "4h", 0.09, 0.3957, 0.5], ["P", "4h", 0.1779, 0.0648, 0.5]], "relaxed_in": "r²SCAN+rVV10", "starting_structure": "a guess, made by putting other elements into another crystal's structure, and relaxing or resizing it with learned potentials"}, "ground_state": {"method": "r²SCAN+rVV10", "program": "dft", "energy_above_hull_meV_per_atom": 58, "magnetic_order": "none"}, "notes_on_the_results": {"notes": ["The zone's boundary is listed only where a wave doubles the cell. The softest mode there has 69% of its kinetic energy on Sr and 24% on P, and moves the atoms mostly along c. Sr moves furthest.", "The remaining notes are on the crystal's structure and ground state.", "In r²SCAN+rVV10, a gap as narrow as this crystal's is often half the real one, or less."]}, "run_times": {"this_property": ["r²SCAN+rVV10 single point, 113 runs: from 20 s (26 atoms, 96 k-points) to 2.2 min (52 atoms, 48 k-points) on 16 vCPUs, summing to 2.0 h.", "r²SCAN DFPT permittivity and Born charges with their ground state (26 atoms, 56 k-points, further k-points of its own for the field's response): 3.2 min on 16 vCPUs (Intel Xeon).", "phonopy, phonon spectrum and thermal properties from given force constants (26 atoms): 4 s on 4 vCPUs (AMD EPYC).", "phonopy, phonon density of states from given force constants (26 atoms): 2 s on 4 vCPUs (AMD EPYC).", "phonopy, phonon dispersion from given force constants (26 atoms): 1 s on 4 vCPUs (AMD EPYC).", "Together these used 34 vCPU-hours."]}}